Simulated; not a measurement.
{"formula": "La4Ni2Hg3", "space_group": "P2/m", "property": "orbital make-up of the electronic states", "method": {"name": "r²SCAN, with Löwdin's projections of the states", "program": "our DFT code", "known_error": "In our tests on 61 crystals, our DFT code and VASP agreed within 0.05 eV on a centre and 1 point on a share nine times in ten, but another choice of orbitals often changes a share by 10 to 60% of itself, and typically moves a centre by 0.1 eV, or by 0.3 for an early metal's d and 0.7 for a metal's p."}, "notes": ["Our DFT code projects the states on free atoms' orbitals, made orthogonal by Löwdin's method, and our own script averages over energy, so counts and shares are approximate.", "A shell's centre is the mean energy of the middle 80% of its filled states, over all its element's atoms, and its marks are the means around their 10% and 90% points. Its count includes its share of the bonds, so a formally empty shell has one too.", "Energies are from the Fermi level, and states are counted down to −12 eV, or −17 for La 5d and Hg 5d. A shell may have gaps between its marks, so its centre is a mean and needn't be a level. Weight in a distant band can pull a mark far out, and the centre too.", "Densities of states are of both spins, and are converged to about 5%, except beside narrow peaks and in dips. Those at the Fermi level are averaged over about 0.1 eV, so beside a steep edge they take in its tail.", "The rest of the states lies in shells that aren't named, such as most elements' outer s, or in no orbital, as between the atoms. Most metals' empty p shells aren't projected on, so their neighbours' counts and shares take in part of that weight.", "The d shell of La is wide enough to take in part of the neighbours' states, so its weight in the filled states and at the Fermi level can be too high.", "The f shell of La is empty in the free atom, so its count is mixed in from other states, and its weight in the filled states and at the Fermi level depends much on the projection.", "These states are calculated without spin–orbit coupling, which would split Hg 5d."], "structure": {"cell": {"a": 7.651, "b": 3.804, "c": 8.256, "beta": 107.73}, "sites": [["La", "2m", 0.0871, 0, 0.717], ["La", "2m", 0.3942, 0, 0.1945], ["Ni", "2n", 0.3452, 0.5, 0.8974], ["Hg", "1b", 0, 0.5, 0], ["Hg", "2n", 0.2998, 0.5, 0.5071]], "relaxed_in": "r²SCAN", "starting_structure": "a guess, made by putting other elements into another crystal's structure, and relaxing or resizing it with learned potentials"}, "values": {"filled_shells": {"La 5d": {"electrons_per_atom": 2.5, "centre_eV": -1.91, "lower_mark_eV": -5.5, "upper_mark_eV": -0.3}, "La 4f": {"electrons_per_atom": 0.2, "centre_eV": -1.41, "lower_mark_eV": -4.6, "upper_mark_eV": -0.2}, "Ni 3d": {"electrons_per_atom": 8.9, "centre_eV": -1.92, "lower_mark_eV": -2.6, "upper_mark_eV": -1.2}, "Hg 5d": {"electrons_per_atom": 9.8, "centre_eV": -7.6, "lower_mark_eV": -7.9, "upper_mark_eV": -7.3}}, "states_at_the_fermi_level_per_eV_per_atom": 0.68, "mean_states_per_eV_per_atom_in_ranges_from_the_fermi_level": {"−1.5 to 0 eV": 0.81, "−0.3 to 0 eV": 0.68, "0 to 0.3 eV": 0.74, "0 to 1.5 eV": 0.9}, "shares_at_the_fermi_level_percent": {"La 5d": 59, "Ni 3d": 9, "La 4f": 7, "Hg 5d": 1, "the rest": 24}, "states_at_the_fermi_level_per_eV_per_atom_of_its_element": {"La 5d": 0.91, "La 4f": 0.11, "Ni 3d": 0.26, "Hg 5d": 0.022}}, "ground_state": {"method": "r²SCAN", "program": "our DFT code", "energy_above_hull_meV_per_atom": 0, "magnetic_order": "none"}, "notes_on_the_results": {"notes": ["Within 1.5 eV of the Fermi level the density of states, per eV and atom and averaged over about 0.1 eV, is highest (1.49) at the lower end of that range. Within 1.5 eV of the Fermi level it is lowest (0.58) at −1.05 eV."]}, "run_times": {"this_property": ["Our DFT code, r²SCAN single point with density of states (9 atoms, 225 k-points, 1,377-point k-mesh for the density of states): 65 s on 16 vCPUs (Intel Xeon)."]}}